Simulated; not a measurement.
{"material": "amorphous Si₅₁Ta₃₂Al₁₇ oxide", "family": "silicate, aluminate and oxynitride glasses", "design": {"Al": 17, "Mg": 0, "Sr": 0, "La": 0, "Y": 0, "Sc": 0, "Ta": 32, "Ti": 0, "nitrogen": 0}, "nominal_atomic_percent": {"Si": 16.59, "Ta": 10.41, "Al": 5.53, "O": 67.48}, "method": "One small cell of this glass, which a learned potential quenched from the melt. r²SCAN in the DFT code relaxed the atoms without spin, in a cell whose volume the potential had set, and HSE06 was run on the result. A gap lies between a cell's highest filled and lowest empty levels at Γ, so tail and defect states count. The formation energy is from the elements' crystals and O₂ and N₂ molecules, with no correction. The quench is many orders of magnitude faster than any real melt's, and the glass has no hydrogen or pores, so a deposited film may be denser or lighter. This composition may crystallise or unmix when it is really melted.", "check_against_measurements": "None of these values has been checked against measurements.", "atoms_in_the_cell": {"Al": 4, "O": 52, "Si": 13, "Ta": 8}, "shows_crystalline_order": false, "formation_energy_ev_per_atom": -2.919, "r2scan_gap_ev": 4.065, "hse06_gap_ev": 5.183, "relaxation": {"converged": true, "steps": 8, "energy_change_ev": -0.397, "largest_force_left_ev_per_angstrom": 0.053}, "structure_from_the_learned_potential": {"cubic_cell_side_angstrom": 10.634, "positions_angstrom": {"Al": [[1.326, 0.784, 4.765], [3.015, 9.786, 3.259], [0.567, 9.755, 7.617], [2.622, 0.014, 9.757]], "O": [[7.077, 7.245, 6.185], [4.533, 1.446, 5.813], [10.348, 1.361, 4.186], [6.043, 9.793, 6.299], [6.264, 8.475, 4.097], [6.479, 4.929, 7.159], [9.712, 4.953, 3.011], [1.814, 9.145, 10.5], [0.252, 3.772, 0.08], [3.66, 3.731, 6.808], [2.114, 5.248, 2.808], [3.633, 1.996, 1.894], [2.811, 10.134, 4.992], [0.958, 6.3, 0.877], [8.67, 6.133, 7.971], [4.9, 6.568, 2.959], [4.51, 10.224, 2.544], [1.447, 8.257, 7.271], [8.836, 6.983, 10.61], [1.207, 0.529, 8.634], [8.456, 9.609, 0.113], [2.131, 2.247, 5.206], [1.212, 2.929, 2.365], [8.575, 5.148, 5.468], [7.826, 0.671, 3.767], [9.922, 8.413, 1.861], [7.091, 7.98, 1.689], [9.522, 1.517, 9.884], [7.441, 6.195, 3.412], [10.052, 2.955, 8.0], [2.805, 6.011, 7.875], [0.291, 10.525, 6.027], [3.971, 8.247, 6.648], [4.072, 3.899, 4.392], [7.51, 0.292, 8.668], [4.595, 4.423, 9.062], [3.576, 10.506, 8.156], [2.25, 8.319, 2.656], [1.68, 1.326, 0.274], [9.017, 2.455, 1.579], [6.738, 5.73, 9.672], [9.662, 9.405, 8.333], [7.349, 8.245, 8.873], [1.786, 0.425, 2.887], [2.649, 6.509, 5.338], [8.479, 9.31, 5.412], [8.351, 1.591, 6.535], [4.125, 0.245, 0.014], [7.426, 3.62, 3.589], [2.088, 3.536, 8.854], [6.122, 1.463, 1.449], [7.005, 3.174, 8.979]], "Si": [[6.386, 7.318, 3.003], [6.973, 8.71, 5.536], [8.284, 9.584, 9.117], [7.917, 6.772, 9.28], [6.157, 4.547, 8.719], [2.043, 1.68, 1.833], [8.536, 8.258, 0.984], [3.228, 4.453, 8.163], [8.321, 4.948, 3.872], [2.668, 7.293, 6.842], [4.642, 0.763, 1.427], [3.6, 2.76, 5.542], [7.726, 5.861, 6.654]], "Ta": [[1.082, 8.104, 1.218], [3.494, 5.625, 3.902], [0.611, 2.386, 9.389], [0.467, 4.556, 1.775], [7.593, 2.048, 2.509], [4.187, 10.206, 6.477], [9.094, 0.498, 5.228], [8.384, 1.995, 8.467]]}}, "structure_relaxed_by_dft": {"cubic_cell_side_angstrom": 10.634, "positions_angstrom": {"Al": [[1.293, 0.765, 4.757], [3.003, 9.772, 3.286], [0.594, 9.773, 7.638], [2.603, 0.014, 9.771]], "O": [[7.026, 7.166, 6.102], [4.491, 1.448, 5.875], [10.297, 1.238, 4.161], [6.075, 9.758, 6.343], [6.389, 8.546, 4.075], [6.512, 4.832, 7.085], [9.752, 4.888, 2.938], [1.724, 9.166, 10.5], [0.171, 3.778, 0.2], [3.47, 3.74, 6.805], [2.233, 5.329, 2.761], [3.702, 1.912, 1.908], [2.823, 10.114, 5.018], [0.95, 6.335, 0.867], [8.647, 6.133, 7.887], [4.973, 6.591, 3.087], [4.491, 10.117, 2.528], [1.463, 8.263, 7.292], [8.77, 7.049, 10.494], [1.214, 0.598, 8.661], [8.325, 9.652, 0.068], [2.111, 2.231, 5.136], [1.338, 2.986, 2.407], [8.579, 5.083, 5.39], [7.698, 0.697, 3.999], [9.84, 8.435, 1.773], [7.028, 8.001, 1.632], [9.515, 1.541, 9.888], [7.561, 6.251, 3.337], [10.11, 3.023, 8.056], [2.826, 6.037, 7.928], [0.312, 10.572, 6.084], [3.98, 8.229, 6.642], [4.088, 3.894, 4.426], [7.506, 0.388, 8.623], [4.612, 4.365, 8.998], [3.51, 10.462, 8.113], [2.138, 8.348, 2.683], [1.681, 1.351, 0.325], [8.998, 2.01, 1.757], [6.639, 5.879, 9.515], [9.694, 9.526, 8.387], [7.378, 8.33, 8.704], [1.801, 0.428, 2.905], [2.695, 6.47, 5.371], [8.533, 9.264, 5.53], [8.478, 1.711, 6.569], [4.109, 0.159, 0.001], [7.417, 3.656, 3.44], [2.082, 3.586, 8.978], [6.164, 1.273, 1.404], [7.094, 3.296, 9.082]], "Si": [[6.446, 7.355, 3.005], [7.019, 8.692, 5.564], [8.26, 9.666, 9.071], [7.882, 6.851, 9.144], [6.166, 4.578, 8.669], [2.103, 1.681, 1.868], [8.452, 8.287, 0.9], [3.192, 4.463, 8.196], [8.34, 4.931, 3.786], [2.68, 7.294, 6.877], [4.664, 0.651, 1.409], [3.553, 2.738, 5.56], [7.731, 5.801, 6.573]], "Ta": [[1.02, 8.146, 1.226], [3.554, 5.62, 3.95], [0.601, 2.382, 9.425], [0.582, 4.593, 1.788], [7.503, 1.928, 2.597], [4.214, 10.181, 6.474], [9.094, 0.477, 5.316], [8.404, 2.073, 8.48]]}}, "run_times": ["a learned potential's quench at 7 K/ps in LAMMPS, 4 melts to a run, 4 runs (400 to 403 atoms): 3,708 to 4,207 s each on 4 vCPUs (AMD EPYC).", "a learned potential's quench of 6 small cells in LAMMPS (77 atoms): 247 s on 4 vCPUs (AMD EPYC).", "r²SCAN relaxation, 6 runs (77 to 83 atoms): 45 to 110 s each on 16 vCPUs (Intel Xeon).", "r²SCAN single point, 6 runs (77 to 83 atoms): 6 to 15 s each on 16 vCPUs (Intel Xeon).", "HSE06 single point, 6 runs (77 to 83 atoms): 18 to 31 s each on 16 vCPUs (Intel Xeon)."]}